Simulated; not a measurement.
{"film": "amorphous In–Ga oxide (In:Ga = 1:1)", "defect": "one Cl in place of an O", "series": "Cl atoms in place of O in amorphous In–Ga oxide (In:Ga = 1:1), from site to site", "method": "Plane-wave PAW DFT in our DFT code, at the one k-point (¼, ¼, ¼) and at the film's own fixed lattice. r²SCAN found the structures, with the middle of a smooth cutoff at 330 eV in the searches and then at 540 eV. HSE06, DD-PBE0 and HISS are single points at those structures, at 510 eV. DD-PBE0 has 1/ε∞ = 0.275 of exact exchange, by the film's calculated ε∞, and HISS is a double range-separated hybrid. An even number of electrons was relaxed without spin, and then tested for a lower magnetic state in r²SCAN, but not in the hybrids. \"HSE06, relaxed\" is no single point, but has each structure converged again in HSE06. At each charge DFT relaxed starting structures about the site. Where a first round of those gave a form of the wanted sort, with an even number of electrons, a learned potential proposed more. The lowest form of that sort was taken, which needn't be the lowest in the cell. Where hops were searched, it then settled, step by step, into any lower minimum that it reaches with its charge kept, either over less than 0.2 eV or, if that minimum is no hop away, by a way no higher than its lowest hop. The film wasn't annealed about it. At +1 it's the ion Cl⁻ at the chosen O's site, or within 2.5 Å of it. At −1, r²SCAN searched for a form that traps two further electrons on metals, of which one lies within 4.2 Å of that site or of the ion. Where there is none, or the level (+1/−1) lies over the conduction edge, it's a shallow donor as far as this search shows, and any such trap is at most metastable. Its starts had the ion at or beside its site, so that form and level are for an ion that has had no time to diffuse away. Parting into a neutral vacancy and a distant ion is often lower, and is estimated apart, where both were calculated. That adds the vacancy's formation energy to that of the added ion that is its cell's lowest in r²SCAN, with no interaction or barrier. Charge 0 wasn't searched, since all three traps of one electron that we tested gave it to the band in a larger cell. A hop moves the defect by over 1.5 Å, or changes which anions are bonded to each other. It keeps its charge all the way, and in r²SCAN has a barrier back of at least 0.15 eV. Ways on which the charge leaves for a band weren't aimed at, and don't count. A move of under 2.5 Å counts only if the ion both loses a metal and gains one. Changing places with an O was hardly searched. A hop may only cross the void that it's in, and leaving that can take several times as much, so the lowest doesn't show how mobile it is. Its hops were aimed at places between the film's atoms. Most leave its own site vacant, though an O may move in. Those by way of a second vacancy, which may be far lower, weren't searched. A hop's barrier is r²SCAN's highest saddle over the start, with no zero-point energy or correction for images. Where it has several, those within 0.1 eV of that one were tested too, and some lower ones, as where its prefactor is large. Its rate adds the waiting time over any of them that lengthens the wait by a quarter or more in some method. An untested one may still be the slowest. A rate is along that one way, and counts no time in any minimum but the start. A hop's end may fall further. A single hop may be undone, so these aren't the activation energies of diffusion. Climbing-image nudged elastic bands (NEBs) ran towards the likeliest neighbouring minima. A saddle was sought at each hump, and any that converged was relaxed down both sides, until saddles, or NEBs with no hump, joined the two ends, or a few rounds had run. The lowest hops found are given, with each sort of end in turn. Rates are from harmonic transition-state theory with quantum modes and no thermal expansion, times Skodje and Truhlar's tunnelling factor for a parabolic barrier. A prefactor is one saddle's rate divided by exp(−barrier/kT), so it includes the zero-point energy, which the barrier leaves out. Every method's rate has r²SCAN's prefactor, in which any other mode within 15 cm⁻¹ of zero counts as 15. The modes are the whole cell's, at the lower cutoff. Structures and charges are r²SCAN's. A way that was still unjoined after a few rounds of NEBs was dropped, unless those put it under every joined hop, in which case more were run. In, Ga and Zn count as bonded to O, F or N within 2.65, 2.35 and 2.5 Å, and to Cl within 0.35 more. Two anions are bonded within 2.1 Å, or 2.3 with Cl. A metal's count of O leaves out an added O₂. Its bond to O is broken or made if it passes that length by 0.15 Å on both sides.", "film's_making": "The film is modelled by 8 cubic, periodic and stoichiometric cells of 180 atoms, with no surface and no hydrogen of their own. A learned potential cooled each from a melt, at 10 K/ps from 1,900 to 700 K, at no pressure. r²SCAN relaxed the cells to zero pressure, though a cube keeps a shear stress of about 1 GPa, and aged them: it put a vacancy (neutral, and +2) or a proton at each O, or a hydride beside each metal atom, relaxed, undid that and relaxed again, and kept any form that was over 0.04 eV lower with no O–O or metal–metal bond. A wider search can still find lower ones. A sputtered or ALD film isn't made so, and its structure may differ.", "known_errors": "At 14 sites of seven such defects in two compositions, r²SCAN's search was repeated with about twice the starts and paths. Two, of F and Cl in an O's place, found lower starts and hadn't ended. Of the others' 14 lowest barriers, eight stayed within 0.05 eV, and six fell, by 3 to 23%, so a lower hop is often missed. Converged again in cells four times as large, in r²SCAN at the lower cutoff, 13 barriers moved by 0.06 eV (root mean square; 4% of their mean), and one of them by about 20%. Another, which moves 26 atoms, didn't converge there. At the same structures, 94 r²SCAN barriers, none of them O₂'s, differed in VASP by 0.05 eV (root mean square; 4% of their mean), and the oxide ion's by 9%. Against the RPA at the same structures, 131 barriers of F, Cl, N₂ and the oxide ion differed by 8% in r²SCAN, 4% in HSE06, 5% in DD-PBE0 and 14% in HISS (root mean squares, over their mean of 1.3 eV). These defects' prefactors weren't tested, and nor was the harmonic approximation.", "lab_check": "We know of no measured barrier or rate that is surely this defect's, so these values are unchecked.", "cell": {"atoms": "In36 Ga36 O108", "side_Å": 13.21, "film's_density_g/cm³": 6.02}, "site": "cell 5, site 122 (In2Ga2), an O that was chosen at random, apart from its cell's others", "charges": [{"charge": "+1", "start": {"it_is": "a chloride ion", "its_anions": [{"atom": "Cl", "its_metals_(and_how_many_O_each_has)": "Ga at 2.45 Å (4 O), In at 2.51 Å (4 O), Ga at 2.60 Å (4 O), In at 2.85 Å (5 O)", "Bader_charge_e": -0.65}]}, "search": "18 relaxations at neighbouring places, 17 NEBs and 9 saddles, some of which may be the same", "hops": [{"hop": "Cl moves to another place", "its_move_Å": 3.47, "its_metals": {"kept": "none", "lost": "In2Ga2", "gained": "In2Ga"}, "from_its_site_at_the_start_and_the_end_Å": [0.3, 3.4], "an_O_ends_within_1_Å_of_where_it_was": true, "saddles_on_the_way": 3, "film's_change": {"furthest_move": "Cl by 3.47 Å", "move_over_0.5_Å": "1 Cl, 9 O and 2 In", "bonds_broken": "4 In–O and 3 Ga–O", "bonds_made": "6 In–O and 2 Ga–O"}, "saddle": {"its_unstable_mode_moves_most": "O", "its_anions": [{"atom": "Cl", "its_metals_(and_how_many_O_each_has)": "In at 2.53 Å (5 O), In at 2.63 Å (4 O)", "Bader_charge_e": -0.67}], "moving_O's_metals": "Ga at 1.85 Å (4 O), In at 2.11 Å (4 O)", "atoms_within_3.5_Å_of_the_moving_O_xyz": "O 0.00 0.00 0.00; Ga 0.42 0.35 -1.76; In 1.32 0.63 1.52; O 0.31 -1.43 -2.25; Cl 0.42 2.68 0.13; In 0.02 -2.52 1.08; In -2.21 1.40 0.92; O 1.05 -1.21 2.39; O -1.96 -1.92 1.10; O -1.37 0.57 2.62; O 2.26 1.06 -1.80; O -2.62 -0.86 -1.67; O -0.23 1.63 -3.01", "imaginary_wavenumber_cm⁻¹": 103}, "end": {"it_is": "a chloride ion", "its_anions": [{"atom": "Cl", "its_metals_(and_how_many_O_each_has)": "Ga at 2.39 Å (4 O), In at 2.72 Å (5 O), In at 2.87 Å (4 O)", "Bader_charge_e": -0.67}]}, "end_over_the_start_eV": {"r²SCAN": 1.24, "HSE06": 1.32, "DD-PBE0": 1.35, "HISS": 1.48, "HSE06, relaxed": 1.3}, "barrier_eV": {"r²SCAN": 2.19, "HSE06": 2.41, "DD-PBE0": 2.49, "HISS": 2.9, "HSE06, relaxed": 2.4}, "barrier's_range_across_methods": {"eV": 0.72, "percent_of_their_mean": 29}, "zero-point_change_eV": -0.09, "rates": {"100 °C": {"prefactor_THz": 29.0, "log10_of_the_rate_per_second": {"r²SCAN": -16.1, "HSE06": -19.1, "DD-PBE0": -20.2, "HISS": -25.7, "HSE06, relaxed": -18.9}, "range_in_decades": 9.7}, "250 °C": {"prefactor_THz": 19.0, "log10_of_the_rate_per_second": {"r²SCAN": -7.8, "HSE06": -10.0, "DD-PBE0": -10.7, "HISS": -14.7, "HSE06, relaxed": -9.8}, "range_in_decades": 6.9}, "400 °C": {"prefactor_THz": 16.0, "log10_of_the_rate_per_second": {"r²SCAN": -3.2, "HSE06": -4.9, "DD-PBE0": -5.4, "HISS": -8.5, "HSE06, relaxed": -4.7}, "range_in_decades": 5.4}}, "notes": ["Much of the cell rearranges on the way, so its barrier and prefactor may depend strongly on the cell's size."]}], "barriers_of_the_other_hops_that_were_found,_in_r²SCAN_at_the_lower_cutoff_eV": [2.63, 3.37]}], "note_on_the_runs": "A run of rough relaxations has up to four, with the time of all and the steps of the longest.", "run_times": ["rough r²SCAN relaxations of a search, in our DFT code, 5 runs (180 atoms): 869 to 1,388 s each on 4 vCPUs (AMD EPYC, Intel Xeon).", "rough r²SCAN bands, with their saddles and descents, in our DFT code, 17 runs (180 atoms): 384 to 6,660 s each on 4 vCPUs (AMD EPYC, Intel Xeon).", "r²SCAN saddle search and single point, in our DFT code (180 atoms): 405 s on 8 vCPUs (Intel Xeon).", "single points in HSE06, DD-PBE0, HISS, with the search for lower states, in our DFT code, 2 runs (180 atoms): 40 to 52 s each on one H100.", "HSE06 saddle search and single point, in our DFT code (180 atoms): 41 s on one H100.", "r²SCAN relaxation and single point, in our DFT code (180 atoms): 408 s on 8 vCPUs (Intel Xeon).", "HSE06 relaxation and single point, in our DFT code (180 atoms): 28 s on one H100.", "the whole cell's rough r²SCAN force constants, by finite differences, in our DFT code, 2 runs (180 atoms): 228 to 272 s each on one H100."]}